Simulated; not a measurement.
{"formula": "Pt2BiTe", "space_group": "P-6m2", "property": "plasma frequency and Fermi velocity", "method": {"name": "r²SCAN", "program": "The DFT code and BoltzTraP2 26.3.1", "known_error": "In our tests on 28 metals, its plasma frequencies missed the measured ones by 13% in the median and were mostly too high, most of all in the magnets Fe and FeSn, at 1.7 and 2.6 times the measured."}, "notes": ["BoltzTraP2 interpolated the bands from 1183 irreducible k-points. The sums over the Fermi surface are at 300 K, without spin–orbit coupling. The plasma frequency is Drude's, unscreened. All electrons are taken to have one mean free path λ, which isn't calculated. Correlations that make electrons heavier are left out."], "values": {"plasma_frequency_eV": 5.34, "rms_fermi_velocity_1e5_m_per_s": 6.52, "resistivity_times_mean_free_path_1e-16_ohm_m2": 12.0, "lowest_plasma_frequency_eV": 5.24, "highest_plasma_frequency_eV": 5.4, "resistivity_times_mean_free_path_along_best_axis_1e-16_ohm_m2": 11.9, "resistivity_times_mean_free_path_along_worst_axis_1e-16_ohm_m2": 12.1}, "structure": {"cell": {"a": 4.324, "c": 5.555}, "sites": [["Pt", "2g", 0, 0, 0.2526], ["Bi", "1c", "1/3", "2/3", 0], ["Te", "1f", "2/3", "1/3", 0.5]], "relaxed_in": "r²SCAN", "starting_structure": "a guess, made by putting other elements into a structure that a learned potential had relaxed, and scaling its cell"}, "ground_state": {"method": "r²SCAN", "program": "dft", "energy_above_hull_meV_per_atom": 85, "magnetic_order": "none"}, "notes_on_the_results": {"notes": ["The plasma frequency is 5.40 eV in the ab plane and 5.24 along c, with a root mean square of 5.34. On their own k-mesh, these sums have 0.58 states per eV and atom at the Fermi level.", "The resistivity times λ is 12.1 × 10⁻¹⁶ Ω m² in the ab plane and 11.9 along c, with a harmonic mean of 12.0."]}, "run_times": {"this_property": ["r²SCAN single point with band energies, 6 runs (4 atoms, 567 k-points): from 10 s (bands at 80 k-points) to 28 s (bands at 320 k-points) on 4 vCPUs (AMD EPYC), summing to 1.9 min.", "r²SCAN single point with band energies (4 atoms, 567 k-points, bands at 1,183 k-points): 11 s on 16 vCPUs (AMD EPYC).", "BoltzTraP2, band interpolation and Boltzmann transport, 4 runs (4 atoms): from 10 s (5 bands, 80 irreducible k-points) to 18 s (6 bands, 1,183 irreducible k-points) on 4 vCPUs (AMD EPYC), summing to 54 s.", "Together these used 14 vCPU-minutes."]}}